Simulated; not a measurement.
{"formula": "Mg3Ni2Al", "space_group": "Fd-3m", "property": "orbital make-up of the electronic states", "method": {"name": "r²SCAN, with Löwdin's projections of the states", "program": "our DFT code", "known_error": "In our tests on 61 crystals, our DFT code and VASP agreed within 0.05 eV on a centre and 1 point on a share nine times in ten, but another choice of orbitals often changes a share by 10 to 60% of itself, and typically moves a centre by 0.1 eV, or by 0.3 for an early metal's d and 0.7 for a metal's p."}, "notes": ["Our DFT code projects the states on free atoms' orbitals, made orthogonal by Löwdin's method, and our own script averages over energy, so counts and shares are approximate.", "A shell's centre is the mean energy of the middle 80% of its filled states, over all its element's atoms, and its marks are the means around their 10% and 90% points. Its count includes its share of the bonds, so a formally empty shell has one too.", "Energies are from the Fermi level, and states are counted down to −12 eV, or −17 for Al 3p. A shell may have gaps between its marks, so its centre is a mean and needn't be a level. Weight in a distant band can pull a mark far out, and the centre too.", "Densities of states are of both spins, and are converged to about 5%, except beside narrow peaks and in dips. Those at the Fermi level are averaged over about 0.1 eV, so beside a steep edge they take in its tail."], "caution": "Some of these results are doubtful; see the notes after them.", "values": {"filled_shells": {"Ni 3d": {"electrons_per_atom": 9.0, "centre_eV": -1.8, "lower_mark_eV": -3.1, "upper_mark_eV": -0.9}, "Al 3p": {"electrons_per_atom": 3.0, "centre_eV": -3.42, "lower_mark_eV": -6.0, "upper_mark_eV": -0.7}}, "states_at_the_fermi_level_per_eV_per_atom": 0.43, "mean_states_per_eV_per_atom_in_ranges_from_the_fermi_level": {"−1.5 to 0 eV": 1.03, "−0.3 to 0 eV": 0.5, "0 to 0.3 eV": 0.38, "0 to 1.5 eV": 0.29}, "shares_at_the_fermi_level_percent": {"Ni 3d": 43, "Al 3p": 16, "the rest": 41}, "states_at_the_fermi_level_per_eV_per_atom_of_its_element": {"Ni 3d": 0.55, "Al 3p": 0.42}}, "structure": {"origin_choice": 2, "cell": {"a": 11.43}, "sites": [["Mg", "48f", 0.43, 0.125, 0.125], ["Ni", "32e", 0.2051, 0.2051, 0.2051], ["Al", "16c", 0, 0, 0]], "relaxed_in": "r²SCAN", "starting_structure": "a guess, made by putting other elements into another crystal's structure, and relaxing or resizing it with learned potentials"}, "ground_state": {"method": "r²SCAN", "program": "our DFT code", "energy_above_hull_meV_per_atom": 0, "magnetic_order": "none"}, "notes_on_the_results": {"notes": ["Within 1.5 eV of the Fermi level the density of states, per eV and atom and averaged over about 0.1 eV, is highest (2.54) at −1.30 eV. It stays above half of that from −1.83 to −1.07 eV, which reaches beyond those 1.5 eV. Within 1.5 eV of the Fermi level it is lowest (0.17) at +0.95 eV.", "The rest of the states lies in shells that aren't named, such as most elements' outer s, or in no orbital, as between the atoms. At the Fermi level it is so large that the named shells are a poor description. Most metals' empty p shells aren't projected on, so their neighbours' counts and shares take in part of that weight."]}, "run_times": {"this_property": ["Our DFT code, r²SCAN single point with density of states (24 atoms, 6×6×6 k-mesh, 10×10×10 k-mesh for the density of states): 27 s on 16 vCPUs (AMD EPYC)."]}}